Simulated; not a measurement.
{"formula": "P2Se7", "space_group": "P-1", "property": "orbital make-up of the electronic states", "method": {"name": "r²SCAN+rVV10, with Löwdin's projections of the states", "program": "our DFT code", "known_error": "In our tests on 61 crystals, our DFT code and VASP agreed within 0.05 eV on a centre and 1 point on a share nine times in ten, but another choice of orbitals often changes a share by 10 to 60% of itself, and typically moves a centre by 0.1 eV, or by 0.3 for an early metal's d and 0.7 for a metal's p."}, "notes": ["Our DFT code projects the states on free atoms' orbitals, made orthogonal by Löwdin's method, and our own script averages over energy, so counts and shares are approximate.", "A shell's centre is the mean energy of the middle 80% of its filled states, over all its element's atoms, and its marks are the means around their 10% and 90% points. Its count includes its share of the bonds, so a formally empty shell has one too.", "Energies are from the valence-band top, and states are counted down to −17 eV. A shell may have gaps between its marks, so its centre is a mean and needn't be a level. Weight in a distant band can pull a mark far out, and the centre too.", "The shares of the highest filled and the lowest empty state are means over any states that are degenerate with them. Those within 0.3 eV can differ, since a flatter band nearby can outweigh that state.", "The rest of the states lies in shells that aren't named, such as most elements' outer s, or in no orbital, as between the atoms.", "These states are calculated without spin–orbit coupling, which would split Se 4p.", "The remaining notes are on the crystal's structure and ground state.", "The gap in r²SCAN+rVV10 is typically 20 to 30% too narrow, by our tests."], "structure": {"cell": {"a": 6.372, "b": 6.687, "c": 11.609, "alpha": 83.8, "beta": 92.15, "gamma": 85.25}, "sites": [["P", "2i", 0.0542, 0.177, 0.0683], ["P", "2i", 0.3693, 0.2041, 0.5078], ["Se", "2i", 0.1386, 0.7534, 0.7796], ["Se", "2i", 0.1605, 0.8369, 0.0933], ["Se", "2i", 0.2439, 0.2694, 0.6802], ["Se", "2i", 0.2646, 0.4512, 0.386], ["Se", "2i", 0.2746, 0.8939, 0.4672], ["Se", "2i", 0.2934, 0.3773, 0.0524], ["Se", "2i", 0.3942, 0.9811, 0.7973]], "relaxed_in": "r²SCAN+rVV10", "starting_structure": "a guess, made by putting other elements into another crystal's structure, and relaxing or resizing it with learned potentials"}, "values": {"filled_shells": {"P 3p": {"electrons_per_atom": 3.0, "centre_eV": null, "lower_mark_eV": null, "upper_mark_eV": -2.8}, "Se 4p": {"electrons_per_atom": 4.2, "centre_eV": -2.7, "lower_mark_eV": -6.9, "upper_mark_eV": -0.5}}, "shares_within_0.3_eV_of_the_valence_band_top_percent": {"Se 4p": 94, "P 3p": 2, "the rest": 4}, "shares_within_0.3_eV_of_the_conduction_band_bottom_percent": {"Se 4p": 66, "P 3p": 13, "the rest": 22}, "shares_of_the_highest_filled_state_percent": {"Se 4p": 94, "P 3p": 2, "the rest": 5}, "shares_of_the_lowest_empty_state_percent": {"Se 4p": 68, "P 3p": 13, "the rest": 19}}, "ground_state": {"method": "r²SCAN+rVV10", "program": "our DFT code", "energy_above_hull_meV_per_atom": 0, "magnetic_order": "none"}, "notes_on_the_results": {"notes": ["Part of P 3p lies far down, among the s bands, which pull its lower mark down to −13.6 eV, and can pull its centre too, which comes out at −6.34 eV, so neither is given as a value."]}, "run_times": {"this_property": ["Our DFT code, r²SCAN+rVV10 single point with density of states (18 atoms, 48 k-points, 405-point k-mesh for the density of states): 82 s on 16 vCPUs (AMD EPYC)."]}}